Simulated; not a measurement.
{"material": "Pnma NiSi(111) on Pnma SnSe(100)", "family": "metals on semiconductors and insulators", "design": {"substrate": "SnSe", "film": "NiSi", "fit": 1}, "method": "One abrupt interface between two stoichiometric slabs in vacuum, at 0 K, with the film strained to the substrate. Indices are on the axes of each space group's standard setting. Each crystal was relaxed beforehand in r²SCAN+rVV10 in VASP. The learned potential PET-MAD ranked its faces and endings, and with D3 chose the arrangement, and but for magnetic metals and some other magnets set the film's thinning and inner displacements and each slab's far face, which DFT holds as they are. r²SCAN+rVV10 in our DFT code (PAW, 480 eV, dipole correction) relaxed up to 6 Å on each side of the interface, and the same atoms of each slab alone, for up to three pairs of endings. The values are those of the pair with the highest work of separation less the cost of its two cuts, which is the potential's less what the bare slabs gain in DFT. Band edges are those of the unstrained bulk crystals in HSE06, plus any spin–orbit shift from r²SCAN in VASP, lined up by the atoms' potentials in each slab's middle, and followed to the interface along any field there.", "check_against_measurements": {"summary": "The barriers were compared with published measurements on 249 pairs, whatever face was measured and with a pair's two barriers related by its measured gap, and were 0.45 eV off for electrons and 0.53 for holes (root mean square), with the largest misses on wide gaps. Their differences between two substrates under one metal beat predicting none, though for electrons only narrowly without the gaps of over 5 eV, but those between two metals on one substrate didn't: they were 0.44 eV off against 0.38, though 70% of those measured at 0.2 eV or more had the right sign. The works were compared with those of 62 pairs, mostly from liquid drops on ceramics or glass and then raised by 28% (the median by which the solid metals' calculated surface energies exceed their liquids' measured surface tensions), and were 0.76 J/m² too high on average, most of all on nitrides, SiC and diamond, and their differences were worse than predicting none (1.04 against 0.54 J/m²). The dipole is unchecked. Where two metals' barriers were calculated to differ by 0.65 eV or more, the measured difference was typically a third of that, so a ranking of metals is the calculation's, and may not hold in real contacts. The 25 electron barriers that were calculated at 0.6 eV or less, with 1.5 eV or more for holes, were 0.5 eV too low on average. About a fifth of the library was added after this comparison: most of its magnets, ordered alloys and semimetals, every crystal of over 24 atoms, and those with Pr, Nd or a noble gas. Eleven electron barriers with those metals, seven of them Cr's, were then 0.77 eV off, or 0.43 without Cr on BN, which was 2.2 eV too low. Three more were stopped unfinished.", "properties": {"electron barrier": {"bar": "missed, with an error in a change of substrate of 0.63 eV, against a bar of 0.40 and 1.31 for predicting no change", "least_change_taken_as_resolved": "0.65 eV"}, "hole barrier": {"bar": "missed, with an error in a change of substrate of 0.80 eV, against a bar of 0.40 and 1.71 for predicting no change", "least_change_taken_as_resolved": "0.8 eV"}}, "failed": {"a barrier's change between two metals on one substrate": "an error of 0.44 eV, against a bar of 0.40 and 0.38 for predicting no change", "work of separation": "an error in a change of 1.04 J/m², against a bar of 0.45 and 0.54 for predicting no change"}}, "known_limit": "Against measurements of liquid metals on crystals with a gap, this method's works of separation did worse than predicting no change. They are those of ideal, clean faces, and can be many times the measured ones, above all on diamond, SiC and nitrides.", "warnings": ["Nothing tests how far the two crystals would react in time, or whether this interface could be grown. Other faces, endings or oxygen contents can give very different values."], "substrate": {"formula": "SnSe", "space_group": "Pnma", "lattice_lengths_A": [11.486, 4.112, 4.608], "face": "(100)", "cells_in_the_ending": 1, "outer_planes_before_relaxing": "Sn, Se at 0.3 Å, Se at 2.7 Å", "on_the_relaxed_bare_face": "each element's outermost atom lies at a depth of 0.0 Å for Sn and 0.3 Å for Se", "hse06_gap_eV": 0.98, "r2scan_rvv10_gap_without_spin_orbit_coupling_eV": 0.84, "spin_orbit_coupling_included": true, "bare_ionisation_energy_eV": 4.73, "bare_electron_affinity_eV": 3.75}, "film": {"formula": "NiSi", "space_group": "Pnma", "lattice_lengths_A": [5.109, 3.329, 5.567], "face": "(111)", "cells_in_the_ending": 1, "outer_planes_before_relaxing": "Ni₂, NiSi at 1.1 Å, NiSi₂ at 1.4 Å, Si at 1.8 Å", "on_the_relaxed_bare_face": "each element's outermost atom lies at a depth of 0.0 Å for Ni and 0.7 Å for Si", "note": "The lattice lengths are the unstrained crystal's, and the bare levels the strained film's.", "bare_work_function_eV": 4.49}, "fit": "2 cells of NiSi(111) on 4 of SnSe(100), with [1-10] along [011], in 75.8 Å² and 144 atoms; the film is strained by +4.6% and −4.6% in the plane and +0.5% along its normal", "values": {"electron_barrier_eV": 0.23, "hole_barrier_eV": 0.75, "work_of_separation_J_per_m2": 1.4, "shortest_distance_across_A": 2.37, "interface_dipole_eV": 0.52}, "standard_errors": {}, "definitions": {"electron_barrier_eV": "The substrate's conduction edge less the Fermi level.", "hole_barrier_eV": "The Fermi level less the substrate's valence edge.", "work_of_separation_J_per_m2": "The energy to part the interface into two relaxed slabs, with the film still strained.", "shortest_distance_across_A": "The shortest distance between an atom of the substrate and one of the film.", "interface_dipole_eV": "How far joining raises the film's levels against the substrate's, from where a common vacuum level puts them."}, "search": ["the learned potential PET-MAD, with D3's dispersion, relaxed 48 placings of 3 pairs of endings, and has a work of separation of 1.57 J/m² for this one", "SnSe ends, before relaxing and in one cell of its face, in Sn, Se at 0.3 Å, Se at 2.7 Å", "NiSi ends, before relaxing and in one cell of its face, in Ni₂, NiSi at 1.1 Å, NiSi₂ at 1.4 Å, Si at 1.8 Å"], "other_endings": ["in the same DFT with NiSi ending in Ni, NiSi at 0.8 Å, NiSi₂ at 1.2 Å, Si at 1.5 Å (the cut goes through a plane of Ni₂, and leaves it partly filled, with Ni), which ranks 0.37 J/m² behind: electron barrier 0.36 eV, hole barrier 0.62 eV, dipole +0.72 eV and work of separation 0.99 J/m², with a bare work function of 4.83 eV for NiSi and Ni–Se nearest across (its joined cell's furthest atom, of Sn, moved 0.53 Å)", "in the same DFT with NiSi ending in NiSi, NiSi₂ at 0.4 Å, Si at 0.8 Å, Ni₂ at 1.6 Å, which ranks 0.60 J/m² behind: electron barrier 0.21 eV, hole barrier 0.77 eV, dipole +0.90 eV and work of separation 0.81 J/m², with a bare work function of 4.86 eV for NiSi and Si–Se nearest across (its joined cell's furthest atom, of Se, moved 0.67 Å)"], "bonding": "shortest distance across 2.37 Å (Ni–Se, the film's atom first); contacts within 1.17 times their covalent radii and 0.7 Å of both atoms' shortest: Ni–Se 7.9 per nm² at 2.37–2.83 Å, Ni–Sn 9.2 per nm² at 2.52–2.91 Å, Si–Sn 2.6 per nm² at 2.88–2.92 Å", "structure": {"cell_A": [[4.112, 4.608, 0.0], [-8.224, 9.216, 0.0], [0.0, 0.0, 48.0]], "symbols": "Sn Se Se Sn Sn Se Se Sn Sn Se Se Sn Sn Se Se Sn Sn Se Se Sn Sn Se Se Sn Sn Se Se Sn Sn Se Se Sn Sn Se Se Sn Sn Se Se Sn Sn Se Se Sn Sn Se Se Sn Sn Se Se Sn Sn Se Se Sn Sn Se Se Sn Sn Se Se Sn Si Ni Si Si Ni Si Ni Ni Si Ni Si Si Ni Si Ni Ni Si Ni Si Si Ni Si Ni Ni Si Ni Si Si Ni Si Ni Ni Si Ni Si Si Ni Si Ni Ni Si Ni Si Si Ni Si Ni Ni Si Ni Si Si Ni Si Ni Ni Si Ni Si Si Ni Si Ni Ni Si Ni Si Si Ni Si Ni Ni Si Ni Si Si Ni Si Ni Ni", "substrate_atoms": 64, "positions_from_the_learned_potential_A": [[-1.04, 8.73, 7.29], [-3.1, 6.88, 7.6], [-1.05, 9.18, 9.99], [-3.1, 6.42, 10.3], [-1.03, 7.48, 13.06], [-3.08, 4.7, 13.39], [-1.03, 7.0, 15.78], [-3.08, 5.17, 16.12], [-1.03, 8.65, 18.8], [-3.08, 6.82, 19.13], [-1.03, 9.13, 21.52], [-3.08, 6.35, 21.86], [-0.99, 7.51, 24.44], [-3.09, 4.7, 24.89], [-0.99, 6.86, 27.18], [-3.15, 5.2, 27.61], [-5.16, 8.73, 7.29], [-3.1, 11.49, 7.6], [-5.16, 9.18, 9.99], [-3.1, 11.03, 10.3], [-5.14, 7.48, 13.06], [-3.08, 9.3, 13.39], [-5.14, 7.0, 15.78], [-3.08, 9.78, 16.12], [-5.14, 8.65, 18.8], [-3.08, 11.43, 19.13], [-5.14, 9.13, 21.52], [-3.08, 10.96, 21.86], [-5.08, 7.67, 24.57], [-2.95, 9.48, 24.86], [-5.03, 7.43, 27.44], [-2.58, 9.76, 27.54], [3.07, 4.13, 7.29], [1.01, 2.27, 7.6], [3.07, 4.58, 9.99], [1.01, 1.81, 10.3], [-5.14, 12.08, 13.06], [-7.2, 9.3, 13.39], [-5.14, 11.61, 15.78], [-7.2, 9.78, 16.12], [3.08, 4.04, 18.8], [1.03, 2.22, 19.13], [3.08, 4.52, 21.52], [1.03, 1.74, 21.86], [-5.15, 12.15, 24.33], [-7.27, 9.32, 24.87], [-5.38, 11.55, 27.26], [-7.56, 8.82, 27.66], [-1.04, 4.13, 7.29], [1.01, 6.88, 7.6], [-1.05, 4.58, 9.99], [1.01, 6.42, 10.3], [-1.03, 2.87, 13.06], [1.03, 4.7, 13.39], [-1.03, 2.39, 15.78], [1.03, 5.17, 16.12], [-1.03, 4.04, 18.8], [1.03, 6.82, 19.13], [-1.03, 4.52, 21.52], [1.03, 6.35, 21.86], [-0.93, 2.98, 24.62], [1.14, 4.84, 24.8], [-0.7, 2.83, 27.51], [1.06, 5.0, 27.64], [-6.83, 9.75, 40.71], [3.27, 4.9, 40.48], [-3.47, 9.43, 40.33], [1.46, 3.62, 40.17], [-5.42, 8.09, 40.11], [-3.62, 12.15, 39.95], [-5.17, 10.48, 39.23], [0.48, 1.96, 39.04], [3.12, 4.71, 38.25], [0.78, 4.26, 37.98], [-5.91, 8.74, 37.91], [-3.29, 9.86, 37.79], [-3.86, 12.04, 37.61], [2.07, 2.39, 37.43], [-7.57, 9.79, 36.72], [2.12, 5.87, 36.46], [0.75, 4.03, 35.73], [-3.63, 10.5, 35.52], [-4.11, 12.66, 35.35], [-5.76, 9.24, 35.32], [-6.23, 11.39, 35.14], [-0.33, 1.74, 34.94], [2.42, 4.51, 34.22], [-6.38, 7.52, 33.95], [-3.71, 10.28, 33.26], [-6.01, 9.83, 32.98], [1.69, 2.79, 32.89], [-3.95, 13.19, 32.78], [-0.38, 1.53, 32.67], [-4.74, 7.98, 32.38], [0.01, 3.85, 31.76], [-4.68, 11.45, 31.51], [-6.11, 9.7, 30.63], [3.92, 4.57, 30.53], [-0.71, 2.14, 30.39], [1.87, 3.29, 30.38], [-4.81, 7.78, 30.09], [-3.01, 11.92, 30.05], [-4.41, 10.32, 29.18], [1.09, 1.75, 28.92], [-0.66, 7.44, 40.71], [-2.9, 7.2, 40.48], [-1.41, 2.52, 40.33], [-4.71, 5.93, 40.17], [0.75, 5.79, 40.11], [-1.57, 5.24, 39.95], [-3.11, 3.57, 39.23], [-1.58, 8.87, 39.04], [-3.04, 7.01, 38.25], [-5.39, 6.56, 37.98], [0.26, 6.44, 37.91], [-1.23, 2.95, 37.79], [-1.8, 5.13, 37.61], [-4.1, 4.69, 37.43], [-1.41, 7.49, 36.72], [-4.05, 8.18, 36.46], [-5.42, 6.33, 35.73], [-1.58, 3.59, 35.52], [-2.05, 5.75, 35.35], [0.41, 6.94, 35.32], [-0.06, 9.09, 35.14], [-2.39, 8.65, 34.94], [-3.76, 6.82, 34.21], [-0.23, 5.21, 33.96], [-1.65, 3.37, 33.27], [0.16, 7.53, 33.01], [-4.48, 5.1, 32.89], [-1.9, 6.28, 32.79], [-2.45, 8.44, 32.66], [1.42, 5.67, 32.43], [-2.04, 10.75, 31.75], [-2.62, 4.54, 31.51], [0.09, 7.35, 30.68], [-2.28, 6.86, 30.55], [-2.79, 9.05, 30.33], [-4.35, 5.56, 30.36], [1.37, 5.47, 30.16], [-0.94, 5.07, 30.06], [-2.26, 3.36, 29.24], [-0.88, 8.48, 28.93]], "relaxed_positions_A": [[-1.04, 8.73, 7.29], [-3.1, 6.88, 7.6], [-1.05, 9.18, 9.99], [-3.1, 6.42, 10.3], [-1.03, 7.48, 13.06], [-3.08, 4.7, 13.39], [-1.03, 7.0, 15.78], [-3.08, 5.17, 16.12], [-1.03, 8.65, 18.8], [-3.08, 6.82, 19.13], [-1.03, 9.13, 21.52], [-3.08, 6.35, 21.86], [-1.0, 7.56, 24.45], [-3.12, 4.77, 24.96], [-0.94, 6.9, 27.18], [-3.07, 5.24, 27.73], [-5.16, 8.73, 7.29], [-3.1, 11.49, 7.6], [-5.16, 9.18, 9.99], [-3.1, 11.03, 10.3], [-5.14, 7.48, 13.06], [-3.08, 9.3, 13.39], [-5.14, 7.0, 15.78], [-3.08, 9.78, 16.12], [-5.14, 8.65, 18.8], [-3.08, 11.43, 19.13], [-5.14, 9.13, 21.52], [-3.08, 10.96, 21.86], [-5.16, 7.67, 24.61], [-2.99, 9.42, 24.94], [-5.2, 7.54, 27.41], [-2.49, 9.82, 27.59], [3.07, 4.13, 7.29], [1.01, 2.27, 7.6], [3.07, 4.58, 9.99], [1.01, 1.81, 10.3], [-5.14, 12.08, 13.06], [-7.2, 9.3, 13.39], [-5.14, 11.61, 15.78], [-7.2, 9.78, 16.12], [3.08, 4.04, 18.8], [1.03, 2.22, 19.13], [3.08, 4.52, 21.52], [1.03, 1.74, 21.86], [-5.24, 12.2, 24.28], [-7.35, 9.34, 24.91], [-5.38, 11.46, 27.23], [-7.7, 8.83, 27.68], [-1.04, 4.13, 7.29], [1.01, 6.88, 7.6], [-1.05, 4.58, 9.99], [1.01, 6.42, 10.3], [-1.03, 2.87, 13.06], [1.03, 4.7, 13.39], [-1.03, 2.39, 15.78], [1.03, 5.17, 16.12], [-1.03, 4.04, 18.8], [1.03, 6.82, 19.13], [-1.03, 4.52, 21.52], [1.03, 6.35, 21.86], [-1.01, 2.99, 24.64], [1.03, 4.8, 24.72], [-0.7, 2.82, 27.52], [1.11, 5.01, 27.67], [-6.86, 9.74, 40.76], [3.24, 4.89, 40.53], [-3.5, 9.42, 40.38], [1.43, 3.62, 40.23], [-5.45, 8.09, 40.16], [-3.66, 12.14, 40.0], [-5.2, 10.48, 39.28], [0.45, 1.95, 39.09], [3.09, 4.7, 38.3], [0.75, 4.25, 38.03], [-5.94, 8.73, 37.96], [-3.32, 9.86, 37.84], [-3.89, 12.04, 37.66], [2.04, 2.38, 37.48], [-7.61, 9.78, 36.77], [2.08, 5.87, 36.51], [0.72, 4.02, 35.78], [-3.66, 10.5, 35.57], [-4.14, 12.65, 35.4], [-5.79, 9.23, 35.37], [-6.26, 11.39, 35.2], [-0.36, 1.73, 34.99], [2.39, 4.5, 34.26], [-6.41, 7.51, 34.0], [-3.71, 10.26, 33.3], [-6.03, 9.83, 33.02], [1.71, 2.78, 32.92], [-3.97, 13.18, 32.81], [-0.38, 1.51, 32.71], [-4.76, 7.98, 32.45], [0.01, 3.81, 31.8], [-4.66, 11.45, 31.54], [-6.05, 9.65, 30.66], [3.98, 4.53, 30.5], [-0.62, 2.1, 30.39], [1.9, 3.29, 30.39], [-4.76, 7.76, 30.2], [-2.95, 11.89, 30.08], [-4.32, 10.28, 29.25], [1.19, 1.71, 28.95], [-0.69, 7.44, 40.76], [-2.93, 7.2, 40.53], [-1.44, 2.51, 40.38], [-4.74, 5.92, 40.23], [0.72, 5.78, 40.16], [-1.6, 5.23, 40.0], [-3.14, 3.57, 39.28], [-1.61, 8.86, 39.09], [-3.08, 7.01, 38.3], [-5.42, 6.55, 38.03], [0.22, 6.43, 37.96], [-1.26, 2.94, 37.84], [-1.84, 5.12, 37.66], [-4.13, 4.69, 37.48], [-1.44, 7.48, 36.77], [-4.08, 8.17, 36.51], [-5.45, 6.33, 35.78], [-1.61, 3.59, 35.57], [-2.08, 5.74, 35.4], [0.38, 6.93, 35.37], [-0.09, 9.08, 35.2], [-2.42, 8.65, 34.99], [-3.77, 6.8, 34.26], [-0.25, 5.2, 34.01], [-1.67, 3.35, 33.3], [0.14, 7.52, 33.04], [-4.45, 5.08, 32.92], [-1.92, 6.26, 32.81], [-2.45, 8.42, 32.7], [1.4, 5.68, 32.48], [-2.03, 10.72, 31.79], [-2.6, 4.53, 31.52], [0.15, 7.32, 30.69], [-2.23, 6.83, 30.55], [-2.73, 9.02, 30.34], [-4.31, 5.56, 30.37], [1.44, 5.45, 30.23], [-0.88, 5.07, 30.06], [-2.17, 3.33, 29.3], [-0.83, 8.47, 28.97]], "largest_force_eV_per_A": 0.06}, "run_times": ["structure search with the learned potential PET-MAD and D3 (144 atoms): 472 s on 16 vCPUs (AMD EPYC).", "r²SCAN+rVV10 potentials and edges of a bulk crystal in our DFT code (8 atoms): 18 s on 16 vCPUs (AMD EPYC).", "HSE06 band edges of a bulk crystal in our DFT code (8 atoms): 15 s on 16 vCPUs (AMD EPYC).", "r²SCAN+rVV10 relaxation of a slab in our DFT code, 7 runs (64 to 144 atoms): 108 to 828 s each on 16 vCPUs (AMD EPYC, Intel Xeon).", "r²SCAN+rVV10 single point of a slab in our DFT code, 3 runs (144 atoms): 244 to 294 s each on 60 vCPUs (AMD EPYC).", "r²SCAN+rVV10 single point of a slab in our DFT code, 4 runs (64 to 80 atoms): 103 to 134 s each on 16 vCPUs (AMD EPYC)."]}